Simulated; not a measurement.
{"material": "Pnma TiB(001) on Pm-3m SrTiO₃(100)", "family": "metals on semiconductors and insulators", "design": {"substrate": "SrTiO3", "film": "TiB", "fit": 1}, "method": "One abrupt interface between two stoichiometric slabs in vacuum, at 0 K, with the film strained to the substrate. Indices are on the axes of each space group's standard setting. Each crystal was relaxed beforehand in r²SCAN+rVV10 in VASP. The learned potential PET-MAD ranked its faces and endings, and with D3 chose the arrangement, and but for magnetic metals and some other magnets set the film's thinning and inner displacements and each slab's far face, which DFT holds as they are. r²SCAN+rVV10 in our DFT code (PAW, 480 eV, dipole correction) relaxed up to 6 Å on each side of the interface, and the same atoms of each slab alone, for up to three pairs of endings. The values are those of the pair with the highest work of separation less the cost of its two cuts, which is the potential's less what the bare slabs gain in DFT. Band edges are those of the unstrained bulk crystals in HSE06, plus any spin–orbit shift from r²SCAN in VASP, lined up by the atoms' potentials in each slab's middle, and followed to the interface along any field there.", "check_against_measurements": {"summary": "The barriers were compared with published measurements on 249 pairs, whatever face was measured and with a pair's two barriers related by its measured gap, and were 0.45 eV off for electrons and 0.53 for holes (root mean square), with the largest misses on wide gaps. Their differences between two substrates under one metal beat predicting none, though for electrons only narrowly without the gaps of over 5 eV, but those between two metals on one substrate didn't: they were 0.44 eV off against 0.38, though 70% of those measured at 0.2 eV or more had the right sign. The works were compared with those of 62 pairs, mostly from liquid drops on ceramics or glass and then raised by 28% (the median by which the solid metals' calculated surface energies exceed their liquids' measured surface tensions), and were 0.76 J/m² too high on average, most of all on nitrides, SiC and diamond, and their differences were worse than predicting none (1.04 against 0.54 J/m²). The dipole is unchecked. Where two metals' barriers were calculated to differ by 0.65 eV or more, the measured difference was typically a third of that, so a ranking of metals is the calculation's, and may not hold in real contacts. The 25 electron barriers that were calculated at 0.6 eV or less, with 1.5 eV or more for holes, were 0.5 eV too low on average. About a fifth of the library was added after this comparison: most of its magnets, ordered alloys and semimetals, every crystal of over 24 atoms, and those with Pr, Nd or a noble gas. Eleven electron barriers with those metals, seven of them Cr's, were then 0.77 eV off, or 0.43 without Cr on BN, which was 2.2 eV too low. Three more were stopped unfinished.", "properties": {"electron barrier": {"bar": "missed, with an error in a change of substrate of 0.63 eV, against a bar of 0.40 and 1.31 for predicting no change", "least_change_taken_as_resolved": "0.65 eV"}, "hole barrier": {"bar": "missed, with an error in a change of substrate of 0.80 eV, against a bar of 0.40 and 1.71 for predicting no change", "least_change_taken_as_resolved": "0.8 eV"}}, "failed": {"a barrier's change between two metals on one substrate": "an error of 0.44 eV, against a bar of 0.40 and 0.38 for predicting no change", "work of separation": "an error in a change of 1.04 J/m², against a bar of 0.45 and 0.54 for predicting no change"}}, "known_limit": "Against measurements of liquid metals on crystals with a gap, this method's works of separation did worse than predicting no change. They are those of ideal, clean faces, and can be many times the measured ones, above all on diamond, SiC and nitrides.", "warnings": ["Nothing tests how far the two crystals would react in time, or whether this interface could be grown. Other faces, endings or oxygen contents can give very different values."], "caution": "Some of these results are doubtful; see the notes after them.", "substrate": {"formula": "SrTiO3", "space_group": "Pm-3m", "lattice_lengths_A": [3.902, 3.902, 3.902], "face": "(100)", "cells_in_the_ending": 1, "outer_planes_before_relaxing": "TiO₂, SrO at 2.0 Å", "on_the_relaxed_bare_face": "each element's outermost atom lies at a depth of 0.0 Å for O, 0.1 Å for Ti and 1.8 Å for Sr", "hse06_gap_eV": 3.34, "r2scan_rvv10_gap_without_spin_orbit_coupling_eV": 2.27, "spin_orbit_coupling_included": true, "bare_ionisation_energy_eV": 7.17, "bare_electron_affinity_eV": 3.83}, "film": {"formula": "TiB", "space_group": "Pnma", "lattice_lengths_A": [6.101, 3.047, 4.554], "face": "(001)", "cells_in_the_ending": 1, "outer_planes_before_relaxing": "TiB, TiB at 1.1 Å, TiB at 2.3 Å", "on_the_relaxed_bare_face": "each element's outermost atom lies at a depth of 0.0 Å for Ti and 0.3 Å for B", "note": "The lattice lengths are the unstrained crystal's, and the bare levels the strained film's.", "bare_work_function_eV": 3.83}, "fit": "4 cells of TiB(001) on 5 of SrTiO₃(100), with [120] along [012], in 76.1 Å² and 221 atoms; the film is strained by +1.2% and +1.1% in the plane and −0.3% along its normal", "values": {"electron_barrier_eV": 0.27, "hole_barrier_eV": 3.06, "work_of_separation_J_per_m2": 2.83, "shortest_distance_across_A": 1.94, "interface_dipole_eV": -0.27}, "standard_errors": {"electron_barrier_eV": 0.2, "hole_barrier_eV": 0.2, "interface_dipole_eV": 0.2}, "definitions": {"electron_barrier_eV": "The substrate's conduction edge less the Fermi level.", "hole_barrier_eV": "The Fermi level less the substrate's valence edge.", "work_of_separation_J_per_m2": "The energy to part the interface into two relaxed slabs, with the film still strained.", "shortest_distance_across_A": "The shortest distance between an atom of the substrate and one of the film.", "interface_dipole_eV": "How far joining raises the film's levels against the substrate's, from where a common vacuum level puts them.", "standard_errors": "Rough allowances for tied endings, a field in a slab, charge in r²SCAN's bands or a semimetal's gap on the k-mesh. They aren't statistical, and leave out the method's own error."}, "search": ["the learned potential PET-MAD, with D3's dispersion, relaxed 48 placings of 6 pairs of endings, and has a work of separation of 3.13 J/m² for this one", "SrTiO₃ ends, before relaxing and in one cell of its face, in TiO₂, SrO at 2.0 Å", "TiB ends, before relaxing and in one cell of its face, in TiB, TiB at 1.1 Å, TiB at 2.3 Å"], "other_endings": ["in the same DFT with TiB ending in TiB, TiB at 1.3 Å, TiB at 2.3 Å, which ranks 0.68 J/m² behind: electron barrier 0.25 eV, hole barrier 3.08 eV, dipole −0.45 eV and work of separation 2.10 J/m², with a bare work function of 3.64 eV for TiB and Ti–O nearest across (its joined cell's furthest atom, of O, moved 1.34 Å; less sure, for charge in r²SCAN's own bands, a rearranged joined cell and the start of a reaction or of mixing)", "in the same DFT with TiB ending in B, TiB at 1.0 Å, TiB at 2.2 Å, which ranks 0.72 J/m² behind: electron barrier 0.15 eV, hole barrier 3.19 eV, dipole −0.09 eV and work of separation 2.32 J/m², with a bare work function of 3.89 eV for TiB and B–O nearest across (its joined cell's furthest atom, of B, moved 1.38 Å; less sure, for charge in r²SCAN's own bands, a rearranged joined cell and the start of a reaction or of mixing)"], "bonding": "shortest distance across 1.94 Å (Ti–O, the film's atom first); contacts within 1.17 times their covalent radii and 0.7 Å of both atoms' shortest: Ti–O 13.1 per nm² at 1.94–2.23 Å, B–Ti 6.6 per nm² at 2.29–2.59 Å, Ti–Ti 1.3 per nm² at 2.75 Å", "structure": {"cell_A": [[3.902, 7.804, 0.0], [-7.804, 3.902, 0.0], [0.0, 0.0, 46.08]], "symbols": "Sr O Ti O O Sr O Ti O O Sr O Ti O O Sr O Ti O O Sr O Ti O O Sr O Ti O O Sr O Ti O O Sr O Ti O O Sr O Ti O O Sr O Ti O O Sr O Ti O O Sr O Ti O O Sr O Ti O O Sr O Ti O O Sr O Ti O O Sr O Ti O O Sr O Ti O O Sr O Ti O O Sr O Ti O O Sr O Ti O O Sr O Ti O O Sr O Ti O O Sr O Ti O O Sr O Ti O O Sr O Ti O O Ti B B Ti Ti B B Ti Ti B B Ti Ti B B Ti Ti B B Ti Ti B B Ti Ti B B Ti Ti B B Ti Ti B B Ti Ti B B Ti Ti B B Ti Ti B B Ti Ti B B Ti Ti B B Ti Ti B B Ti Ti B B Ti Ti B B Ti Ti B B Ti Ti B B Ti Ti B B Ti Ti B B Ti Ti B B Ti Ti B B Ti Ti B B Ti", "substrate_atoms": 125, "positions_from_the_learned_potential_A": [[-3.9, 3.9, 7.27], [-1.95, 5.85, 7.06], [-1.95, 5.85, 8.96], [-3.9, 5.85, 9.01], [-1.95, 3.9, 9.01], [-3.9, 3.9, 11.02], [-1.95, 5.85, 10.97], [-1.95, 5.85, 12.91], [-3.9, 5.85, 12.91], [-1.95, 3.9, 12.91], [-3.9, 3.9, 14.86], [-1.95, 5.85, 14.86], [-1.95, 5.85, 16.81], [-3.9, 5.85, 16.81], [-1.95, 3.9, 16.81], [-3.9, 3.9, 18.76], [-1.95, 5.85, 18.76], [-1.96, 5.86, 20.66], [-3.9, 5.84, 20.67], [-1.92, 3.9, 20.73], [-3.99, 4.01, 22.57], [-2.13, 5.86, 22.64], [-1.6, 5.98, 24.44], [-3.91, 5.53, 25.98], [-2.08, 4.08, 24.58], [-3.9, 7.81, 7.27], [-1.95, 9.75, 7.06], [-1.95, 9.76, 8.96], [-3.9, 9.75, 9.01], [-1.95, 7.8, 9.01], [-3.9, 7.8, 11.02], [-1.95, 9.75, 10.97], [-1.95, 9.76, 12.91], [-3.9, 9.76, 12.91], [-1.95, 7.8, 12.91], [-3.9, 7.8, 14.86], [-1.95, 9.76, 14.86], [-1.95, 9.76, 16.81], [-3.9, 9.76, 16.81], [-1.95, 7.8, 16.81], [-3.9, 7.8, 18.76], [-1.95, 9.76, 18.76], [-1.96, 9.76, 20.68], [-3.89, 9.75, 20.69], [-1.93, 7.8, 20.69], [-3.89, 7.81, 22.6], [-1.97, 9.64, 22.69], [-1.89, 9.88, 24.63], [-3.9, 9.89, 24.68], [-2.44, 7.63, 24.63], [-7.8, 3.9, 7.27], [-5.86, 5.85, 7.06], [-5.85, 5.85, 8.96], [-0.0, 1.95, 9.01], [-5.85, 3.9, 9.01], [-7.8, 3.9, 11.02], [-5.85, 5.85, 10.97], [-5.85, 5.85, 12.91], [0.0, 1.95, 12.91], [-5.85, 3.9, 12.91], [0.0, 0.0, 14.86], [-5.85, 5.85, 14.86], [-5.85, 5.85, 16.81], [0.0, 1.95, 16.81], [-5.85, 3.9, 16.81], [0.0, 0.0, 18.76], [-5.85, 5.85, 18.76], [-5.85, 5.87, 20.76], [-0.01, 1.95, 20.74], [-5.87, 3.9, 20.78], [-7.74, 3.9, 22.65], [-5.83, 5.96, 22.68], [-6.26, 5.69, 25.19], [-0.28, 1.65, 24.63], [-5.73, 3.91, 24.44], [0.0, 3.9, 7.27], [1.95, 5.85, 7.06], [1.95, 5.85, 8.96], [-0.0, 5.85, 9.01], [-5.85, 7.8, 9.01], [0.0, 3.9, 11.02], [1.95, 5.85, 10.97], [1.95, 5.85, 12.91], [0.0, 5.85, 12.91], [1.95, 3.9, 12.91], [0.0, 3.9, 14.86], [1.95, 5.85, 14.86], [1.95, 5.85, 16.81], [0.0, 5.85, 16.81], [1.95, 3.9, 16.81], [0.0, 3.9, 18.76], [1.95, 5.85, 18.76], [1.97, 5.85, 20.69], [0.01, 5.84, 20.81], [1.94, 3.92, 20.69], [0.09, 3.84, 22.55], [2.14, 5.76, 22.75], [1.98, 5.63, 24.69], [0.15, 6.1, 24.23], [-5.81, 7.71, 25.02], [0.0, 7.81, 7.27], [-1.95, 1.95, 7.06], [-1.95, 1.95, 8.96], [-0.0, 9.75, 9.01], [1.95, 7.8, 9.01], [0.0, 7.8, 11.02], [-1.95, 1.95, 10.97], [-1.95, 1.95, 12.91], [-3.9, 1.95, 12.91], [1.95, 7.8, 12.91], [0.0, 7.8, 14.86], [-1.95, 1.95, 14.86], [-1.95, 1.95, 16.81], [-3.9, 1.95, 16.81], [1.95, 7.8, 16.81], [0.0, 7.8, 18.76], [-1.95, 1.95, 18.76], [-1.95, 1.97, 20.66], [-3.9, 1.98, 20.7], [1.94, 7.79, 20.74], [0.01, 7.91, 22.47], [-2.0, 1.9, 22.66], [-2.17, 2.24, 24.52], [-0.01, 9.48, 24.62], [2.09, 7.29, 25.93], [0.88, 5.29, 39.02], [1.88, 7.25, 38.75], [-3.04, 3.98, 38.08], [-1.85, 6.0, 37.92], [1.06, 6.97, 36.71], [-0.15, 4.95, 36.67], [-0.98, 6.29, 35.76], [-2.2, 4.26, 35.65], [0.73, 5.24, 34.49], [1.96, 7.27, 34.39], [-3.06, 3.97, 33.49], [-1.84, 6.01, 33.39], [1.09, 6.98, 32.23], [-0.13, 4.95, 32.13], [-0.97, 6.3, 31.22], [-2.2, 4.26, 31.13], [0.74, 5.24, 29.97], [1.95, 7.27, 29.84], [-3.06, 3.97, 28.92], [-1.85, 6.01, 28.94], [1.11, 6.96, 27.62], [-0.12, 4.95, 27.51], [-1.07, 6.26, 26.88], [-2.16, 4.33, 26.61], [-5.95, 6.26, 39.02], [-4.95, 8.22, 38.75], [-2.07, 1.06, 38.08], [-0.88, 3.08, 37.92], [-5.77, 7.95, 36.71], [0.83, 2.02, 36.67], [-0.01, 3.37, 35.76], [-1.22, 1.34, 35.65], [-6.09, 6.22, 34.49], [-4.87, 8.25, 34.39], [-2.08, 1.05, 33.49], [-0.86, 3.08, 33.39], [-5.74, 7.96, 32.23], [0.84, 2.02, 32.13], [0.01, 3.37, 31.23], [-1.22, 1.33, 31.12], [-6.09, 6.24, 29.98], [-4.89, 8.25, 29.82], [1.83, 8.84, 28.92], [-0.88, 3.07, 28.94], [-5.75, 7.99, 27.58], [0.91, 2.07, 27.6], [-0.06, 3.34, 26.96], [-0.98, 1.26, 26.61], [-4.98, 3.34, 39.02], [-3.97, 5.3, 38.75], [2.81, 5.93, 38.08], [-7.71, 4.05, 37.92], [-4.79, 5.02, 36.71], [-2.1, 10.8, 36.67], [-6.83, 4.34, 35.76], [-4.15, 10.12, 35.65], [-5.12, 3.29, 34.49], [-3.89, 5.32, 34.39], [2.79, 5.93, 33.49], [-7.69, 4.06, 33.39], [-4.77, 5.03, 32.23], [-5.99, 3.0, 32.13], [-6.82, 4.35, 31.22], [-4.15, 10.11, 31.12], [-5.09, 3.28, 29.98], [-3.91, 5.32, 29.86], [2.79, 5.93, 28.93], [-7.68, 4.07, 28.95], [-4.71, 5.06, 27.68], [-5.92, 3.02, 27.68], [-6.75, 4.37, 26.98], [-3.99, 10.24, 26.63], [-0.1, 8.22, 39.02], [-3.0, 2.37, 38.75], [-4.02, 6.91, 38.08], [-2.83, 8.93, 37.92], [-3.82, 2.1, 36.71], [-1.12, 7.87, 36.67], [-1.96, 9.22, 35.76], [-3.17, 7.19, 35.65], [-0.24, 8.17, 34.49], [-2.92, 2.4, 34.39], [-4.04, 6.9, 33.49], [-2.81, 8.93, 33.39], [-3.79, 2.1, 32.23], [-1.11, 7.88, 32.13], [-1.94, 9.22, 31.22], [-3.17, 7.19, 31.13], [-0.24, 8.16, 29.96], [-2.93, 2.38, 29.83], [-4.04, 6.91, 28.95], [-2.83, 8.92, 28.91], [-3.75, 2.09, 27.62], [-1.08, 7.88, 27.6], [-1.96, 9.27, 26.93], [-3.0, 7.25, 26.48]], "relaxed_positions_A": [[-3.9, 3.9, 7.27], [-1.95, 5.85, 7.06], [-1.95, 5.85, 8.96], [-3.9, 5.85, 9.01], [-1.95, 3.9, 9.01], [-3.9, 3.9, 11.02], [-1.95, 5.85, 10.97], [-1.95, 5.85, 12.91], [-3.9, 5.85, 12.91], [-1.95, 3.9, 12.91], [-3.9, 3.9, 14.86], [-1.95, 5.85, 14.86], [-1.95, 5.85, 16.81], [-3.9, 5.85, 16.81], [-1.95, 3.9, 16.81], [-3.9, 3.9, 18.76], [-1.95, 5.85, 18.76], [-1.96, 5.83, 20.68], [-3.9, 5.84, 20.68], [-1.93, 3.9, 20.66], [-4.03, 3.98, 22.59], [-2.08, 5.74, 22.68], [-1.59, 5.87, 24.5], [-4.7, 6.23, 26.35], [-2.21, 4.03, 24.77], [-3.9, 7.81, 7.27], [-1.95, 9.75, 7.06], [-1.95, 9.76, 8.96], [-3.9, 9.75, 9.01], [-1.95, 7.8, 9.01], [-3.9, 7.8, 11.02], [-1.95, 9.75, 10.97], [-1.95, 9.76, 12.91], [-3.9, 9.76, 12.91], [-1.95, 7.8, 12.91], [-3.9, 7.8, 14.86], [-1.95, 9.76, 14.86], [-1.95, 9.76, 16.81], [-3.9, 9.76, 16.81], [-1.95, 7.8, 16.81], [-3.9, 7.8, 18.76], [-1.95, 9.76, 18.76], [-1.97, 9.76, 20.73], [-3.9, 9.75, 20.67], [-1.94, 7.78, 20.73], [-3.9, 7.79, 22.65], [-2.01, 9.67, 22.73], [-1.92, 9.91, 24.78], [-3.9, 9.74, 24.76], [-2.54, 7.4, 24.74], [-7.8, 3.9, 7.27], [-5.86, 5.85, 7.06], [-5.85, 5.85, 8.96], [-0.0, 1.95, 9.01], [-5.85, 3.9, 9.01], [-7.8, 3.9, 11.02], [-5.85, 5.85, 10.97], [-5.85, 5.85, 12.91], [0.0, 1.95, 12.91], [-5.85, 3.9, 12.91], [0.0, 0.0, 14.86], [-5.85, 5.85, 14.86], [-5.85, 5.85, 16.81], [0.0, 1.95, 16.81], [-5.85, 3.9, 16.81], [0.0, 0.0, 18.76], [-5.85, 5.85, 18.76], [-5.85, 5.86, 20.76], [-0.01, 1.95, 20.71], [-5.86, 3.88, 20.75], [-7.71, 3.88, 22.68], [-5.85, 5.89, 22.61], [-6.42, 5.65, 25.46], [-0.52, 1.32, 24.75], [-5.7, 3.94, 24.58], [0.0, 3.9, 7.27], [1.95, 5.85, 7.06], [1.95, 5.85, 8.96], [-0.0, 5.85, 9.01], [-5.85, 7.8, 9.01], [0.0, 3.9, 11.02], [1.95, 5.85, 10.97], [1.95, 5.85, 12.91], [0.0, 5.85, 12.91], [1.95, 3.9, 12.91], [0.0, 3.9, 14.86], [1.95, 5.85, 14.86], [1.95, 5.85, 16.81], [0.0, 5.85, 16.81], [1.95, 3.9, 16.81], [0.0, 3.9, 18.76], [1.95, 5.85, 18.76], [1.98, 5.86, 20.71], [0.0, 5.85, 20.81], [1.94, 3.93, 20.71], [0.11, 3.82, 22.54], [2.15, 5.83, 22.74], [1.94, 5.58, 24.64], [0.14, 6.19, 24.29], [-6.21, 7.72, 24.72], [0.0, 7.81, 7.27], [-1.95, 1.95, 7.06], [-1.95, 1.95, 8.96], [-0.0, 9.75, 9.01], [1.95, 7.8, 9.01], [0.0, 7.8, 11.02], [-1.95, 1.95, 10.97], [-1.95, 1.95, 12.91], [-3.9, 1.95, 12.91], [1.95, 7.8, 12.91], [0.0, 7.8, 14.86], [-1.95, 1.95, 14.86], [-1.95, 1.95, 16.81], [-3.9, 1.95, 16.81], [1.95, 7.8, 16.81], [0.0, 7.8, 18.76], [-1.95, 1.95, 18.76], [-1.95, 1.98, 20.68], [-3.91, 1.97, 20.72], [1.94, 7.81, 20.77], [-0.02, 7.89, 22.47], [-1.97, 2.08, 22.67], [-2.22, 2.15, 24.54], [-0.03, 9.37, 24.57], [2.07, 7.0, 26.13], [0.89, 5.04, 39.2], [1.9, 7.0, 38.93], [-3.02, 3.73, 38.26], [-1.84, 5.75, 38.1], [1.08, 6.73, 36.89], [-0.13, 4.7, 36.85], [-0.96, 6.05, 35.94], [-2.18, 4.01, 35.83], [0.75, 4.99, 34.67], [1.98, 7.02, 34.57], [-3.04, 3.73, 33.67], [-1.82, 5.76, 33.57], [1.11, 6.73, 32.41], [-0.12, 4.7, 32.31], [-0.95, 6.05, 31.4], [-2.17, 4.01, 31.3], [0.77, 4.99, 30.14], [1.96, 7.01, 30.01], [-3.03, 3.73, 29.09], [-1.84, 5.77, 29.09], [1.12, 6.72, 27.81], [-0.08, 4.7, 27.78], [-1.07, 6.0, 27.03], [-1.98, 3.99, 26.76], [-5.93, 6.02, 39.2], [-4.93, 7.98, 38.93], [-2.05, 0.81, 38.26], [-0.86, 2.83, 38.1], [-5.75, 7.7, 36.89], [0.85, 1.77, 36.85], [0.01, 3.12, 35.94], [-1.2, 1.09, 35.83], [-6.08, 5.97, 34.67], [-4.85, 8.0, 34.57], [-2.07, 0.8, 33.67], [-0.84, 2.83, 33.57], [-5.72, 7.71, 32.41], [0.86, 1.77, 32.31], [0.03, 3.12, 31.41], [-1.2, 1.09, 31.3], [-6.05, 5.98, 30.13], [-4.86, 8.0, 30.01], [1.84, 8.59, 29.1], [-0.85, 2.83, 29.14], [-5.66, 7.65, 27.78], [0.83, 1.77, 27.92], [0.03, 3.07, 27.13], [-1.0, 1.02, 26.74], [-4.96, 3.09, 39.2], [-3.96, 5.05, 38.93], [2.83, 5.68, 38.26], [-7.69, 3.8, 38.1], [-4.78, 4.77, 36.89], [-2.08, 10.55, 36.85], [-6.82, 4.09, 35.94], [-4.13, 9.87, 35.83], [-5.1, 3.04, 34.67], [-3.88, 5.07, 34.57], [2.81, 5.68, 33.67], [-7.67, 3.81, 33.57], [-4.75, 4.78, 32.41], [-5.97, 2.75, 32.31], [-6.8, 4.1, 31.41], [-4.12, 9.86, 31.3], [-5.08, 3.05, 30.14], [-3.88, 5.07, 30.02], [2.81, 5.67, 29.11], [-7.67, 3.8, 29.14], [-4.73, 4.86, 27.83], [-5.91, 2.79, 27.82], [-6.78, 4.13, 27.13], [-4.0, 9.98, 26.74], [-0.08, 7.97, 39.2], [-2.98, 2.12, 38.93], [-4.0, 6.66, 38.26], [-2.81, 8.68, 38.1], [-3.8, 1.85, 36.89], [-1.1, 7.63, 36.85], [-1.94, 8.97, 35.94], [-3.15, 6.94, 35.83], [-0.22, 7.92, 34.67], [-2.9, 2.15, 34.57], [-4.02, 6.65, 33.67], [-2.8, 8.68, 33.57], [-3.77, 1.86, 32.41], [-1.09, 7.63, 32.31], [-1.93, 8.98, 31.41], [-3.14, 6.95, 31.31], [-0.22, 7.92, 30.13], [-2.92, 2.14, 30.0], [-4.0, 6.66, 29.17], [-2.8, 8.69, 29.06], [-3.73, 1.88, 27.8], [-1.07, 7.64, 27.77], [-1.91, 9.06, 27.06], [-3.0, 7.12, 26.61]], "largest_force_eV_per_A": 0.041}, "notes_on_the_results": {"warnings": ["The Fermi level has reached r²SCAN's own conduction band, whose carriers hold it back, so the barriers are less sure. The edges are read just behind the relaxed atoms.", "The joined cell has rearranged, moving an atom of O in SrTiO₃ by 1.9 Å, and another search could end elsewhere.", "The crystals have begun to react or mix, and the values include that. These atoms have lost at least half of their shortest bonds to their own crystal, and are bonded to the other: 3 O of SrTiO₃ (from Ti to Ti)."]}, "run_times": ["structure search with the learned potential PET-MAD and D3 (221 atoms): 550 s on 16 vCPUs (AMD EPYC).", "r²SCAN+rVV10 potentials and edges of a bulk crystal in our DFT code (5 atoms): 4 s on 16 vCPUs (AMD EPYC).", "HSE06 band edges of a bulk crystal in our DFT code (5 atoms): 5 s on 16 vCPUs (Intel Xeon).", "r²SCAN+rVV10 relaxation of a slab in our DFT code, 8 runs (96 to 221 atoms): 86 to 2,093 s each on 16 vCPUs (AMD EPYC, Intel Xeon).", "r²SCAN+rVV10 single point of a slab in our DFT code, 3 runs (221 atoms): 198 to 690 s each on 60 vCPUs (AMD EPYC, Intel Xeon).", "r²SCAN+rVV10 single point of a slab in our DFT code, 4 runs (96 to 125 atoms): 66 to 170 s each on 16 vCPUs (AMD EPYC, Intel Xeon)."]}